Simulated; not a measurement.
{"formula": "V7P4", "space_group": "C2/m", "property": "plasma frequency and Fermi velocity", "method": {"name": "r²SCAN", "program": "The DFT code and BoltzTraP2 26.3.1", "known_error": "In our tests on 28 metals, its plasma frequencies missed the measured ones by 13% in the median and were mostly too high, most of all in the magnets Fe and FeSn, at 1.7 and 2.6 times the measured."}, "notes": ["BoltzTraP2 interpolated the bands from 12517 irreducible k-points. The sums over the Fermi surface are at 300 K, without spin–orbit coupling. The plasma frequency is Drude's, unscreened. All electrons are taken to have one mean free path λ, which isn't calculated. Correlations that make electrons heavier are left out."], "structure": {"cell": {"a": 13.844, "b": 3.238, "c": 12.821, "beta": 104.61}, "sites": [["V", "2a", 0, 0, 0], ["V", "2d", 0, 0.5, 0.5], ["V", "4i", 0.002, 0, 0.6604], ["V", "4i", 0.1777, 0, 0.5419], ["V", "4i", 0.1954, 0, 0.3091], ["V", "4i", 0.2099, 0, 0.7956], ["V", "4i", 0.3373, 0, 0.0297], ["V", "4i", 0.4298, 0, 0.8284], ["P", "4i", 0.0627, 0, 0.8468], ["P", "4i", 0.176, 0, 0.1101], ["P", "4i", 0.3699, 0, 0.3377], ["P", "4i", 0.3721, 0, 0.603]], "relaxed_in": "r²SCAN", "starting_structure": "a guess, made by putting other elements into another crystal's structure, and relaxing or resizing it with learned potentials"}, "values": {"plasma_frequency_eV": 2.42, "rms_fermi_velocity_1e5_m_per_s": 1.97, "resistivity_times_mean_free_path_1e-16_ohm_m2": 17.6, "lowest_plasma_frequency_eV": 2.15, "highest_plasma_frequency_eV": 2.77, "resistivity_times_mean_free_path_along_best_axis_1e-16_ohm_m2": 13.8, "resistivity_times_mean_free_path_along_worst_axis_1e-16_ohm_m2": 21.5}, "ground_state": {"method": "r²SCAN", "program": "dft", "energy_above_hull_meV_per_atom": 0, "magnetic_order": "none"}, "notes_on_the_results": {"notes": ["The plasma frequency is 2.77 eV at 7° from the normal to the bc plane, 2.30 along b and 2.15 at 7° from c, with a root mean square of 2.42. On their own k-mesh, these sums have 0.73 states per eV and atom at the Fermi level.", "The resistivity times λ is 13.8 × 10⁻¹⁶ Ω m² at 8° from the normal to the bc plane, 19.6 along b and 21.5 at 8° from c, with a harmonic mean of 17.6."]}, "run_times": {"this_property": ["r²SCAN single point with band energies, 29 runs (22 atoms, 192 k-points): from 21 s (bands at 91 k-points) to 2.1 min (bands at 892 k-points) on 16 vCPUs (AMD EPYC), summing to 40 min.", "BoltzTraP2, band interpolation and Boltzmann transport, 4 runs (22 atoms, 14 bands): from 4 s (91 irreducible k-points) to 13 s (1,487 irreducible k-points) on 4 vCPUs (AMD EPYC), summing to 27 s.", "BoltzTraP2, band interpolation and Boltzmann transport, 2 runs (22 atoms, 14 bands): 47 s (4,456 irreducible k-points) and 8.4 min (12,517 irreducible k-points) on 32 vCPUs.", "Together these used 16 vCPU-hours."]}}